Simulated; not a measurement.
{"formula": "Nb12In3Si", "space_group": "Pmmm", "property": "Bader charges", "method": {"name": "r²SCAN, with Bader's analysis of the density", "program": "our DFT code", "known_error": "In our tests on over 100 crystals, our DFT code's and VASP's mean charges of an element differed by 0.01 e in the median, and by about 0.3 e at most, in perchlorates, where our DFT code's match a calculation with all the electrons."}, "notes": ["Sites are numbered by element in the order of the structure's list, and are given only where an element's atoms differ by 0.05 e or more.", "A Bader charge is not an oxidation state: in a salt it's usually smaller, and in an alloy it also counts how the atoms share the space.", "Our own script averages the atoms' charges, and gives any maximum of the density on a bond between two like atoms of a non-metal or metalloid to those atoms.", "Electrons between the atoms, as in an electride, count as an atom's unless the density has a maximum there."], "structure": {"cell": {"a": 5.244, "b": 5.258, "c": 10.554}, "sites": [["Nb", "2i", 0.2452, 0, 0], ["Nb", "2j", 0.262, 0, 0.5], ["Nb", "2r", 0, 0.5, 0.1266], ["Nb", "2r", 0, 0.5, 0.3809], ["Nb", "4v", 0.5, 0.2584, 0.2629], ["In", "1f", 0.5, 0.5, 0], ["In", "2q", 0, 0, 0.2507], ["Si", "1h", 0.5, 0.5, 0.5]], "relaxed_in": "r²SCAN", "starting_structure": "a guess, made by putting other elements into a structure that a learned potential had relaxed, and scaling its cell"}, "values": {"mean_charges_e": {"Nb": 0.3, "In": -0.8, "Si": -1.17}, "charges_of_unlike_sites_e": {"Nb1": 0.24, "Nb2": 0.34, "Nb3": 0.32, "Nb4": 0.31, "Nb5": 0.29}, "mean_basin_volumes_Å3": {"Nb": 17.5, "In": 20.7, "Si": 18.9}}, "ground_state": {"method": "r²SCAN", "program": "our DFT code", "energy_above_hull_meV_per_atom": 55, "magnetic_order": "none"}, "run_times": {"this_property": ["Our DFT code, r²SCAN single point with Bader charges (16 atoms, 294 k-points): 12 s on 16 vCPUs (AMD EPYC)."]}}